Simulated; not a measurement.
{"formula": "Ca5InSi2", "space_group": "I4/mcm", "property": "Bader charges", "method": {"name": "r²SCAN, with Bader's analysis of the density", "program": "our DFT code", "known_error": "In our tests on over 100 crystals, our DFT code's and VASP's mean charges of an element differed by 0.01 e in the median, and by about 0.3 e at most, in perchlorates, where our DFT code's match a calculation with all the electrons."}, "notes": ["A Bader charge is not an oxidation state: in a salt it's usually smaller, and in an alloy it also counts how the atoms share the space.", "Our own script averages the atoms' charges, and gives any maximum of the density on a bond between two like atoms of a non-metal or metalloid to those atoms."], "caution": "Some of these results are doubtful; see the notes after them.", "structure": {"cell": {"a": 7.789, "c": 15.277}, "sites": [["Ca", "4c", 0, 0, 0], ["Ca", "16l", 0.1771, 0.6771, 0.1355], ["In", "4a", 0, 0, 0.25], ["Si", "8h", 0.3895, 0.8895, 0]], "relaxed_in": "r²SCAN", "starting_structure": "a guess, made by putting other elements into another crystal's structure, and relaxing or resizing it with learned potentials"}, "values": {"mean_charges_e": null}, "ground_state": {"method": "r²SCAN", "program": "our DFT code", "energy_above_hull_meV_per_atom": 0, "magnetic_order": "antiferromagnetic"}, "notes_on_the_results": {"notes": ["A run for this analysis departs from the ground state's: a moment differs by 0.25 μB. So one of the two isn't converged, or they are in different states. For that reason its figures, which follow, don't count as the crystal's values.", "Bader charges, in e, as each element's mean: Ca +1.31, In −2.68 and Si −1.93.", "The atoms' regions have mean volumes, in Å³, of: Ca 16.8, In 68.5 and Si 39.5.", "The remaining notes are on the crystal's structure and ground state.", "DFT often gives a metal weak moments that the real one lacks, so this one's may not be real."]}, "run_times": {"this_property": ["Our DFT code, r²SCAN single point with Bader charges, 2 runs (32 atoms, 100 k-points, spin-polarised): 73 to 80 s each on 16 vCPUs (AMD EPYC)."]}}